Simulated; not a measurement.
{"formula": "Ba6Zn5", "space_group": "Immm", "property": "Bader charges", "method": {"name": "r²SCAN, with Bader's analysis of the density", "program": "our DFT code", "known_error": "In our tests on over 100 crystals, our DFT code's and VASP's mean charges of an element differed by 0.01 e in the median, and by about 0.3 e at most, in perchlorates, where our DFT code's match a calculation with all the electrons."}, "notes": ["Sites are numbered by element in the order of the structure's list, and are given only where an element's atoms differ by 0.05 e or more.", "A Bader charge is not an oxidation state: in a salt it's usually smaller, and in an alloy it also counts how the atoms share the space.", "Our own script averages the atoms' charges, and gives any maximum of the density on a bond between two like atoms of a non-metal or metalloid to those atoms."], "caution": "Some of these results are doubtful; see the notes after them.", "values": {"mean_charges_e": null}, "structure": {"cell": {"a": 5.784, "b": 8.158, "c": 17.288}, "sites": [["Ba", "4g", 0, 0.2438, 0], ["Ba", "8l", 0, 0.2534, 0.3318], ["Zn", "2b", 0, 0.5, 0.5], ["Zn", "4i", 0, 0, 0.1664], ["Zn", "4j", 0.5, 0, 0.3294]], "relaxed_in": "r²SCAN", "starting_structure": "a guess, made by putting other elements into a known structure and scaling its cell"}, "ground_state": {"method": "r²SCAN", "program": "our DFT code", "energy_above_hull_meV_per_atom": 41, "magnetic_order": "ferromagnetic", "kind_of_order_is_decided_in_this_method": false}, "notes_on_the_results": {"notes": ["A run for this analysis departs from the ground state's: a moment differs by 0.47 μB. So one of the two isn't converged, or they are in different states. For that reason its figures, which follow, don't count as the crystal's values.", "Bader charges, in e, as each element's mean: Ba +0.99 and Zn −1.19.", "Where an element's atoms differ, their charges by site are: Zn1 −1.31, Zn2 −1.09 and Zn3 −1.23.", "The atoms' regions have mean volumes, in Å³, of: Ba 34.6 and Zn 40.1.", "The remaining notes are on the crystal's structure and ground state.", "The magnetic order is undecided, since no order with opposed spins was tried. DFT often gives a metal weak moments that the real one lacks, so this one's may not be real."]}, "run_times": {"this_property": ["Our DFT code, r²SCAN single point with Bader charges, 2 runs (11 atoms, 240 k-points, spin-polarised): 46 to 62 s each on 16 vCPUs (AMD EPYC)."]}}